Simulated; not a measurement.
{"material": "P6₃/m LaBr₃(10-11) on Fd-3m Ge(100)", "family": "junctions of semiconductors and insulators", "design": {"substrate": "Ge", "film": "LaBr3", "fit": 1}, "method": "One abrupt interface between two stoichiometric slabs in vacuum, at 0 K, with the film strained to the substrate. Indices are on the axes of each space group's standard setting. Each crystal was relaxed beforehand in r²SCAN+rVV10 in VASP. The learned potential PET-MAD ranked its faces and endings, and with D3 chose the arrangement, and but for magnetic metals and some other magnets set the film's thinning and inner displacements and each slab's far face, which DFT holds as they are. r²SCAN+rVV10 in our DFT code (PAW, 480 eV, dipole correction) relaxed up to 6 Å on each side of the interface, and the same atoms of each slab alone, for up to three pairs of endings. The values are those of the pair with the highest work of separation less the cost of its two cuts, which is the potential's less what the bare slabs gain in DFT. A further search with PET-MAD and D3 then tried the film's other turns and mirror images, with the endings that had ranked first. The best placing of each was relaxed in the same way. They're ranked against single points of the first search's leading pair on that build. Another orientation is ranked by its joined cell's energy, as far as that holds with and without the change in the bare film's. A lead of under 0.05 J/m² counts as a tie, or under 0.2 where a cell has rearranged. Band edges are those of the unstrained bulk crystals in HSE06, plus any spin–orbit shift, lined up by the atoms' potentials in each slab's middle, and followed to the interface along any field there. The spin–orbit shifts of Ge and LaBr₃ are from r²SCAN in VASP.", "check_against_measurements": {"summary": "The valence offsets were compared with published measurements on 103 pairs, whatever face was measured, and the conduction offsets on 40, many of them derived from measured gaps. They were 0.91 and 0.93 eV off (root mean square). Half of the valence offsets were within 0.38 eV, but 19 missed by over 1 eV, and the worst by 3.9 eV. Sorted afterwards, those with a face that is said to be made neutral by a partly filled plane, or with a warning of a field, did no better than predicting no change, and those with a gap of over 6 eV were about 1.2 eV off. The work and the dipole are unchecked. About a fifth of the library was added after this comparison: most of its magnets, ordered alloys and semimetals, every crystal of over 24 atoms, and those with Pr, Nd or a noble gas.", "properties": {"valence offset": {"bar": "missed, with a mean error in a change of 0.92 eV, against a bar of 0.35 and 1.76 for predicting no change", "least_change_taken_as_resolved": "0.95 eV"}, "conduction offset": {"bar": "missed, with a mean error in a change of 0.70 eV, against a bar of 0.35 and 1.42 for predicting no change", "least_change_taken_as_resolved": "0.95 eV"}}}, "known_limit": "Our DFT code often warns that a k-mesh, which is shifted off Γ, lacks the crystal's symmetry. For 107 bulk crystals with that warning, the HSE06 gaps were within 0.1 eV of VASP's. Its effect on the slabs is untested.", "warnings": ["Nothing tests how far the two crystals would react in time, or whether this interface could be grown. Other faces, endings or oxygen contents can give very different values."], "caution": "Some of these results are doubtful; see the notes after them.", "substrate": {"formula": "Ge", "space_group": "Fd-3m", "lattice_lengths_A": [5.658, 5.658, 5.658], "face": "(100)", "cells_in_the_ending": 1, "outer_planes_before_relaxing": "Ge, Ge at 1.4 Å, Ge at 2.8 Å", "hse06_gap_eV": 0.67, "r2scan_rvv10_gap_without_spin_orbit_coupling_eV": 0.44, "spin_orbit_coupling_included": true, "bare_ionisation_energy_eV": 4.53, "bare_electron_affinity_eV": 3.86}, "film": {"formula": "LaBr3", "space_group": "P6_3/m", "lattice_lengths_A": [7.973, 7.973, 4.515], "face": "(10-11)", "cells_in_the_ending": 1, "outer_planes_before_relaxing": "Br, Br at 0.4 Å, LaBr at 1.3 Å, LaBr at 2.1 Å", "on_the_relaxed_bare_face": "each element's outermost atom lies at a depth of 0.0 Å for Br and 1.5 Å for La", "note": "The lattice lengths are the unstrained crystal's, and the bare levels the strained film's.", "hse06_gap_eV": 4.4, "r2scan_rvv10_gap_without_spin_orbit_coupling_eV": 3.64, "spin_orbit_coupling_included": true, "bare_ionisation_energy_eV": 7.67, "bare_electron_affinity_eV": 3.26}, "fit": "1 cell of LaBr₃(10-11) on 4 of Ge(100), with [1-210] along [01-1], in 64.0 Å² and 112 atoms; the film is strained by +0.4% and −3.0% in the plane and +0.9% along its normal", "values": {"valence_offset_eV": -3.23, "conduction_offset_eV": 0.51, "work_of_separation_J_per_m2": null, "shortest_distance_across_A": 2.67, "interface_dipole_eV": null, "alignment": "straddling (type I), with the lower conduction edge in Ge and the higher valence edge in Ge"}, "standard_errors": {"work_of_separation_J_per_m2": null, "valence_offset_eV": 0.17, "conduction_offset_eV": 0.17, "interface_dipole_eV": null, "shortest_distance_across_A": 0.01}, "definitions": {"valence_offset_eV": "The film's valence edge less the substrate's.", "conduction_offset_eV": "The film's conduction edge less the substrate's.", "work_of_separation_J_per_m2": "The energy to part the interface into two relaxed slabs, with the film still strained.", "shortest_distance_across_A": "The shortest distance between an atom of the substrate and one of the film.", "interface_dipole_eV": "How far joining raises the film's levels against the substrate's, from where a common vacuum level puts them.", "standard_errors": "Rough allowances for tied endings, a field in a slab, charge in r²SCAN's bands or a semimetal's gap on the k-mesh. They aren't statistical, and leave out the method's own error."}, "search": ["Ge ends, before relaxing and in one cell of its face, in Ge, Ge at 1.4 Å, Ge at 2.8 Å", "LaBr₃ ends, before relaxing and in one cell of its face, in Br, Br at 0.4 Å, LaBr at 1.3 Å, LaBr at 2.1 Å", "the far face of Ge, away from the interface, is capped with hydrogen, which the count of atoms includes"], "other_endings": null, "bonding": "shortest distance across 2.67 Å (Br–Ge, the film's atom first); contacts within 1.17 times their covalent radii and 0.7 Å of both atoms' shortest: Br–Ge 3.1 per nm² at 2.67–2.74 Å, La–Ge 1.6 per nm² at 3.18 Å", "structure": {"cell_A": [[0.0, -8.002, 0.0], [8.002, 4.001, 0.0], [0.0, 0.0, 56.0]], "symbols": "Ge Ge Ge Ge Ge Ge Ge Ge Ge Ge Ge Ge Ge Ge Ge Ge H H Ge Ge Ge Ge Ge Ge Ge Ge Ge Ge Ge Ge Ge Ge Ge Ge H H Ge Ge Ge Ge Ge Ge Ge Ge Ge Ge Ge Ge Ge Ge Ge Ge H H Ge Ge Ge Ge Ge Ge Ge Ge Ge Ge Ge Ge Ge Ge Ge Ge H H Br Br Br La La Br Br Br Br Br Br La La Br Br Br Br Br Br La La Br Br Br Br Br Br La La Br Br Br Br Br Br La La Br Br Br", "substrate_atoms": 72, "positions_from_the_learned_potential_A": [[0.01, -1.99, 7.7], [0.0, -3.99, 9.08], [2.0, -4.0, 10.48], [2.0, -2.0, 11.91], [0.0, -2.0, 13.32], [0.0, -0.0, 14.74], [2.0, -0.0, 16.15], [2.0, -2.0, 17.57], [0.0, -2.0, 18.98], [0.0, -4.0, 20.39], [2.0, -4.0, 21.81], [2.0, -2.0, 23.22], [0.01, -1.97, 24.58], [0.03, -4.0, 25.88], [1.85, -4.18, 27.51], [1.09, -2.03, 28.47], [1.19, -1.99, 6.75], [6.81, 2.01, 6.76], [0.01, -5.99, 7.7], [0.0, -7.99, 9.08], [2.0, 0.0, 10.48], [2.0, -6.0, 11.91], [0.0, -6.0, 13.32], [0.0, -4.0, 14.74], [2.0, -4.0, 16.15], [2.0, -6.0, 17.57], [0.0, -6.0, 18.98], [0.0, 0.0, 20.39], [2.0, 0.0, 21.81], [2.0, -6.0, 23.22], [8.0, -2.02, 24.57], [7.98, -3.99, 26.01], [1.86, 0.16, 27.59], [1.38, -5.96, 29.28], [1.19, -5.99, 6.75], [6.81, -1.99, 6.76], [4.01, -1.99, 7.7], [4.0, -3.99, 9.08], [6.0, -4.0, 10.48], [6.0, -2.0, 11.91], [4.0, -2.0, 13.32], [4.0, -0.0, 14.74], [6.0, -0.0, 16.15], [6.0, -2.0, 17.57], [4.0, -2.0, 18.98], [4.0, -4.0, 20.39], [6.0, -4.0, 21.81], [6.0, -2.0, 23.22], [3.99, -2.01, 24.73], [3.98, -4.02, 26.22], [6.07, -4.11, 27.58], [6.89, -1.96, 28.55], [5.2, -1.99, 6.75], [2.81, -1.99, 6.76], [4.01, -5.99, 7.7], [4.0, 0.01, 9.08], [6.0, 0.0, 10.48], [6.0, 2.0, 11.91], [4.0, 2.0, 13.32], [4.0, -4.0, 14.74], [6.0, -4.0, 16.15], [6.0, 2.0, 17.57], [4.0, 2.0, 18.98], [4.0, 0.0, 20.39], [6.0, -0.0, 21.81], [6.0, 2.0, 23.22], [4.0, 1.99, 24.71], [3.95, -0.0, 26.19], [6.12, 0.07, 27.37], [6.6, 1.89, 28.99], [5.2, 2.02, 6.75], [2.81, -5.99, 6.76], [3.8, -5.42, 49.25], [7.36, -3.69, 49.18], [2.52, -2.12, 48.51], [2.07, 0.71, 47.72], [5.06, -3.28, 47.25], [4.99, -0.14, 47.03], [7.79, -1.98, 46.21], [3.13, -5.13, 45.74], [6.68, 2.65, 45.54], [2.04, -0.57, 44.98], [4.88, -2.42, 44.23], [4.67, 0.74, 44.05], [7.7, -3.27, 43.41], [7.47, -0.12, 43.22], [2.3, -6.01, 42.45], [5.63, -5.15, 42.01], [1.13, -1.39, 41.64], [4.46, -0.53, 41.2], [7.3, -2.42, 40.43], [7.06, 0.74, 40.24], [2.1, 0.73, 39.59], [1.86, -4.12, 39.4], [4.7, 1.99, 38.63], [0.03, -1.15, 38.2], [3.53, -1.39, 37.82], [6.86, -0.53, 37.39], [1.69, -6.42, 36.62], [1.46, -3.26, 36.43], [4.51, 0.73, 35.84], [4.32, -4.12, 35.63], [7.14, 2.03, 34.89], [2.55, -1.17, 34.32], [6.06, -1.27, 34.03], [1.41, -4.47, 33.47], [4.23, 1.66, 32.65], [4.21, -3.27, 32.75], [7.09, 0.96, 32.05], [6.99, -4.08, 31.87], [1.92, -2.15, 30.9], [5.37, -1.26, 30.57]], "relaxed_positions_A": [[0.01, -1.99, 7.7], [0.0, -3.99, 9.08], [2.0, -4.0, 10.48], [2.0, -2.0, 11.91], [0.0, -2.0, 13.32], [0.0, 0.0, 14.74], [2.0, 0.0, 16.15], [2.0, -2.0, 17.57], [0.0, -2.0, 18.98], [0.0, -4.0, 20.39], [2.0, -4.0, 21.81], [2.0, -2.0, 23.22], [0.0, -1.97, 24.59], [0.03, -4.01, 25.9], [1.89, -4.19, 27.51], [1.13, -2.03, 28.41], [1.19, -1.99, 6.75], [6.81, 2.01, 6.76], [0.01, -5.99, 7.7], [0.0, -7.99, 9.08], [2.0, 0.0, 10.48], [2.0, -6.0, 11.91], [0.0, -6.0, 13.32], [0.0, -4.0, 14.74], [2.0, -4.0, 16.15], [2.0, -6.0, 17.57], [0.0, -6.0, 18.98], [0.0, 0.0, 20.39], [2.0, 0.0, 21.81], [2.0, -6.0, 23.22], [8.0, -2.02, 24.58], [7.99, -3.99, 26.02], [1.9, 0.17, 27.59], [1.37, -5.96, 29.25], [1.19, -5.99, 6.75], [6.81, -1.99, 6.76], [4.01, -1.99, 7.7], [4.0, -3.99, 9.08], [6.0, -4.0, 10.48], [6.0, -2.0, 11.91], [4.0, -2.0, 13.32], [4.0, 0.0, 14.74], [6.0, 0.0, 16.15], [6.0, -2.0, 17.57], [4.0, -2.0, 18.98], [4.0, -4.0, 20.39], [6.0, -4.0, 21.81], [6.0, -2.0, 23.22], [3.99, -2.01, 24.72], [3.99, -4.03, 26.2], [6.06, -4.12, 27.58], [6.89, -1.98, 28.5], [5.2, -1.99, 6.75], [2.81, -1.99, 6.76], [4.01, -5.99, 7.7], [4.0, 0.01, 9.08], [6.0, 0.0, 10.48], [6.0, 2.0, 11.91], [4.0, 2.0, 13.32], [4.0, -4.0, 14.74], [6.0, -4.0, 16.15], [6.0, 2.0, 17.57], [4.0, 2.0, 18.98], [4.0, 0.0, 20.39], [6.0, 0.0, 21.81], [6.0, 2.0, 23.22], [4.0, 1.99, 24.7], [3.96, 0.0, 26.17], [6.11, 0.07, 27.38], [6.65, 1.88, 28.98], [5.2, 2.02, 6.75], [2.81, -5.99, 6.76], [3.87, -5.38, 49.24], [7.44, -3.65, 49.18], [2.59, -2.08, 48.5], [2.15, 0.75, 47.71], [5.14, -3.25, 47.24], [5.07, -0.1, 47.02], [7.87, -1.94, 46.2], [3.21, -5.09, 45.73], [6.76, 2.69, 45.53], [2.12, -0.54, 44.97], [4.96, -2.38, 44.22], [4.75, 0.78, 44.04], [7.78, -3.23, 43.4], [7.55, -0.08, 43.21], [2.38, -5.97, 42.44], [5.71, -5.11, 42.0], [1.21, -1.35, 41.63], [4.54, -0.49, 41.2], [7.38, -2.38, 40.42], [7.14, 0.78, 40.23], [2.18, 0.77, 39.59], [1.94, -4.08, 39.39], [4.77, 2.03, 38.63], [0.11, -1.11, 38.19], [3.6, -1.35, 37.82], [6.94, -0.49, 37.38], [1.77, -6.38, 36.61], [1.54, -3.23, 36.42], [4.58, 0.77, 35.77], [4.39, -4.08, 35.64], [7.21, 2.06, 34.89], [2.58, -1.11, 34.35], [6.1, -1.27, 34.07], [1.44, -4.46, 33.53], [4.23, 1.67, 32.69], [4.21, -3.23, 32.72], [7.1, 0.96, 31.99], [6.96, -4.06, 31.91], [1.9, -2.15, 30.96], [5.32, -1.21, 30.62]], "largest_force_eV_per_A": 0.042}, "notes_on_the_results": {"warnings": ["Another arrangement ties with the reported one, so its values could have come first.", "The comparison with measurements was made on an earlier build than this pair's runs, and wasn't repeated on theirs."], "why_null": "Values of work_of_separation_J_per_m2, interface_dipole_eV and other_endings that aren't known to be sound are left out."}, "run_times": ["structure search with the learned potential PET-MAD and D3 (112 atoms): 155 s on 16 vCPUs (Intel Xeon).", "r²SCAN+rVV10 potentials and edges of a bulk crystal in our DFT code, 2 runs (2 to 8 atoms): 3 to 8 s each on 16 vCPUs (AMD EPYC).", "HSE06 band edges of a bulk crystal in our DFT code, 2 runs (2 to 8 atoms): 4 to 10 s each on 16 vCPUs (AMD EPYC).", "r²SCAN+rVV10 relaxation of a slab in our DFT code, 3 runs (40 to 112 atoms): 37 to 230 s each on 16 vCPUs (AMD EPYC, Intel Xeon).", "r²SCAN+rVV10 single point of a slab in our DFT code, 3 runs (40 to 112 atoms): 37 to 197 s each on 16 vCPUs (Intel Xeon).", "structure search with the learned potential PET-MAD and D3 (112 atoms): 252 s on 16 vCPUs (AMD EPYC).", "r²SCAN+rVV10 single point of a slab in our DFT code, 2 runs (112 atoms): 109 to 120 s each on 32 vCPUs (Intel Xeon).", "r²SCAN+rVV10 single point of a slab in our DFT code, 2 runs (72 atoms): 65 to 71 s each on 16 vCPUs (AMD EPYC).", "r²SCAN+rVV10 single point of a slab in our DFT code, 2 runs (40 atoms): 45 to 51 s each on 8 vCPUs (AMD EPYC).", "potentials and band edges of a bulk crystal in our DFT code, in r²SCAN+rVV10, 2 runs (2 to 8 atoms): 5 to 7 s each on 16 vCPUs (AMD EPYC, Intel Xeon).", "r²SCAN+rVV10 relaxation of a slab in our DFT code, 2 runs (72 to 112 atoms): 56 to 560 s each on 16 vCPUs (AMD EPYC, Intel Xeon).", "r²SCAN+rVV10 relaxation of a slab in our DFT code (40 atoms): 47 s on 8 vCPUs (Intel Xeon).", "HSE06 band edges of Ge, at listed points and over the zone, in our DFT code (2 atoms): 8 s on 16 vCPUs (AMD EPYC).", "HSE06 band edges of LaBr₃, at listed points and over the zone, in our DFT code (8 atoms): 16 s on 16 vCPUs (AMD EPYC)."]}